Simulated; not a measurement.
{"formula": "RaZn2O3", "space_group": "I4/mmm", "property": "Bader charges", "method": {"name": "r²SCAN, with Bader's analysis of the density", "program": "our DFT code", "known_error": "In our tests on over 100 crystals, our DFT code's and VASP's mean charges of an element differed by 0.01 e in the median, and by about 0.3 e at most, in perchlorates, where our DFT code's match a calculation with all the electrons."}, "notes": ["Sites are numbered by element in the order of the structure's list, and are given only where an element's atoms differ by 0.05 e or more.", "A Bader charge is not an oxidation state: in a salt it's usually smaller, and in an alloy it also counts how the atoms share the space.", "Our own script averages the atoms' charges, and gives any maximum of the density on a bond between two like atoms of a non-metal or metalloid to those atoms.", "The values leave out spin–orbit coupling.", "The remaining notes are on the crystal's structure and ground state.", "Nearly all the compounds of Ra from which the hull is built are copies of like elements' compounds, so a missing competing phase is likelier than usual.", "The gap of an oxide of Zn, Cd, In or tetravalent Sn in r²SCAN is often half the real one."], "values": {"mean_charges_e": {"Ra": 1.58, "Zn": 1.26, "O": -1.37}, "charges_of_unlike_sites_e": {"O1": -1.42, "O2": -1.34}, "mean_basin_volumes_Å3": {"Ra": 25.3, "Zn": 9.3, "O": 13.0}}, "structure": {"cell": {"a": 3.989, "c": 10.444}, "sites": [["Ra", "2a", 0, 0, 0], ["Zn", "4e", 0, 0, 0.3101], ["O", "2b", 0, 0, 0.5], ["O", "4d", 0, 0.5, 0.25]], "relaxed_in": "r²SCAN", "starting_structure": "a guess, made by putting other elements into another crystal's structure, with its cell estimated from like compounds, by learned potentials and a fit to DFT's volumes"}, "ground_state": {"method": "r²SCAN", "program": "our DFT code", "energy_above_hull_meV_per_atom": 44, "magnetic_order": "none"}, "run_times": {"this_property": ["Our DFT code, r²SCAN single point with Bader charges (6 atoms, 512 k-points): 8 s on 4 vCPUs (Intel Xeon)."]}}